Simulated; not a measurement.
{"material": "P4₂/mnm MnF₂(100) on P-4m2 AlInP₂(112) [zincblende (110)]", "family": "junctions of semiconductors and insulators", "design": {"substrate": "AlInP2", "film": "MnF2", "fit": 1}, "method": "One abrupt interface between two stoichiometric slabs in vacuum, at 0 K, with the film strained to the substrate. Indices are on the axes of each space group's standard setting. Each crystal was relaxed beforehand in r²SCAN+rVV10 in VASP. The learned potential PET-MAD ranked its faces and endings, and with D3 chose the arrangement, and but for magnetic metals and some other magnets set the film's thinning and inner displacements and each slab's far face, which DFT holds as they are. r²SCAN+rVV10 in our DFT code (PAW, 480 eV, dipole correction) relaxed up to 6 Å on each side of the interface, and the same atoms of each slab alone, for up to three pairs of endings. The values are those of the pair with the highest work of separation less the cost of its two cuts, which is the potential's less what the bare slabs gain in DFT. Band edges are those of the unstrained bulk crystals in HSE06, plus any spin–orbit shift from r²SCAN in VASP, lined up by the atoms' potentials in each slab's middle, and followed to the interface along any field there.", "check_against_measurements": {"summary": "The valence offsets were compared with published measurements on 103 pairs, whatever face was measured, and the conduction offsets on 40, many of them derived from measured gaps. They were 0.91 and 0.93 eV off (root mean square). Half of the valence offsets were within 0.38 eV, but 19 missed by over 1 eV, and the worst by 3.9 eV. Sorted afterwards, those with a face that is said to be made neutral by a partly filled plane, or with a warning of a field, did no better than predicting no change, and those with a gap of over 6 eV were about 1.2 eV off. The work and the dipole are unchecked. About a fifth of the library was added after this comparison: most of its magnets, ordered alloys and semimetals, every crystal of over 24 atoms, and those with Pr, Nd or a noble gas.", "properties": {"valence offset": {"bar": "missed, with a mean error in a change of 0.92 eV, against a bar of 0.35 and 1.76 for predicting no change", "least_change_taken_as_resolved": "0.95 eV"}, "conduction offset": {"bar": "missed, with a mean error in a change of 0.70 eV, against a bar of 0.35 and 1.42 for predicting no change", "least_change_taken_as_resolved": "0.95 eV"}}}, "warnings": ["HSE06 can miss a magnet's gap by over 1 eV. It makes those of iron(III)'s and chromium(III)'s oxides too wide, and those of manganese(II)'s compounds too narrow.", "AlInP₂ is a small ordered cell, which stands for a crystal whose mixed atoms are usually disordered. Its gap and band edges may differ from a random one's by a few tenths of an eV.", "Nothing tests how far the two crystals would react in time, or whether this interface could be grown. Other faces, endings or oxygen contents can give very different values."], "caution": "Some of these results are doubtful; see the notes after them.", "substrate": {"formula": "AlInP2", "space_group": "P-4m2", "lattice_lengths_A": [4.0, 4.0, 5.688], "face": "(112)", "cells_in_the_ending": 1, "outer_planes_before_relaxing": "AlInP₂, AlInP₂ at 2.1 Å", "on_the_relaxed_bare_face": "each element's outermost atom lies at a depth of 0.0 Å for P, 0.7 Å for In and 0.7 Å for Al", "hse06_gap_eV": 2.19, "r2scan_rvv10_gap_without_spin_orbit_coupling_eV": 1.84, "spin_orbit_coupling_included": true, "bare_ionisation_energy_eV": 5.84, "bare_electron_affinity_eV": 3.65}, "film": {"formula": "MnF2", "space_group": "P4_2/mnm", "lattice_lengths_A": [4.835, 4.835, 3.29], "face": "(100)", "cells_in_the_ending": 1, "outer_planes_before_relaxing": "F, Mn at 0.9 Å, F at 1.9 Å, F at 2.4 Å", "on_the_relaxed_bare_face": "each element's outermost atom lies at a depth of 0.0 Å for F and 0.9 Å for Mn", "space_group_note": "The group is that without the spins. The cell was relaxed in a magnetic order of lower symmetry.", "note": "The lattice lengths are the unstrained crystal's, and the bare levels the strained film's.", "hse06_gap_eV": 4.82, "r2scan_rvv10_gap_without_spin_orbit_coupling_eV": 2.88, "spin_orbit_coupling_included": false, "bare_ionisation_energy_eV": 7.59, "bare_electron_affinity_eV": 2.77}, "fit": "3 cells of MnF₂(100) on 1 of AlInP₂(112), with [01-1] along [1-10], in 45.4 Å² and 108 atoms; the film is strained by −0.5% and −4.4% in the plane and +2.7% along its normal", "values": {"valence_offset_eV": -1.56, "conduction_offset_eV": 1.07, "work_of_separation_J_per_m2": 0.67, "shortest_distance_across_A": 1.77, "interface_dipole_eV": 0.18, "alignment": "straddling (type I), with the lower conduction edge in AlInP₂ and the higher valence edge in AlInP₂"}, "standard_errors": {}, "definitions": {"valence_offset_eV": "The film's valence edge less the substrate's.", "conduction_offset_eV": "The film's conduction edge less the substrate's.", "work_of_separation_J_per_m2": "The energy to part the interface into two relaxed slabs, with the film still strained.", "shortest_distance_across_A": "The shortest distance between an atom of the substrate and one of the film.", "interface_dipole_eV": "How far joining raises the film's levels against the substrate's, from where a common vacuum level puts them."}, "search": ["the learned potential PET-MAD, with D3's dispersion, relaxed 32 placings, and has a work of separation of 0.57 J/m² for this one", "AlInP₂ ends, before relaxing and in one cell of its face, in AlInP₂, AlInP₂ at 2.1 Å", "MnF₂ ends, before relaxing and in one cell of its face, in F, Mn at 0.9 Å, F at 1.9 Å, F at 2.4 Å", "AlInP₂'s indices are on its ordered cell's axes, and its (112) is the (110) face of its parent zincblende", "the potential has no spin, and was given Zn in place of Mn", "in the search, magnetic MnF₂ kept its bulk's structure throughout"], "other_endings": [], "bonding": "shortest distance across 1.77 Å (F–Al, the film's atom first); contacts within 1.17 times their covalent radii and 0.7 Å of both atoms' shortest: F–Al 2.2 per nm² at 1.77 Å, Mn–P 2.2 per nm² at 2.51 Å", "magnetism": ["bulk MnF₂ is antiferromagnetic, with 4.6 µB on Mn, which came lowest from 7 collinear starts in VASP's r²SCAN before it was relaxed, by 15 meV for each magnetic atom; longer and non-collinear orders weren't tried, and the real crystal's may differ", "in our DFT code's spheres, which differ from VASP's, its magnetic atoms nearest the interface have 4.0 to 4.1 µB on Mn, against 4.1 µB on Mn at the bare face; inside the slab they have 4.2 µB on Mn", "MnF₂'s cells are counted as magnetic ones, and its slab's moments needn't cancel", "with spins started as in the bulk, the joined cell has 0.0 µB, and its parts 0.0"], "moments_of_the_structures_atoms_bohr_magnetons": [0.0, 0.0, 0.0, 0.0, 0.0, 0.0, 0.0, 0.0, 0.0, 0.0, 0.0, 0.0, 0.0, 0.0, 0.0, 0.0, 0.0, 0.0, 0.0, 0.0, 0.0, 0.0, 0.0, 0.0, 0.0, 0.0, 0.0, 0.0, 0.0, 0.0, 0.0, 0.01, 0.01, 0.0, 0.0, 0.0, -0.07, -4.16, -0.02, 0.02, 4.18, 0.03, -0.03, -4.18, -0.03, 0.03, 4.18, 0.03, -0.03, -4.18, -0.03, 0.03, 4.18, 0.03, -0.03, -4.17, -0.0, 0.03, 4.09, 0.03, -0.07, -4.16, -0.02, 0.02, 4.18, 0.03, -0.03, -4.18, -0.03, 0.03, 4.18, 0.03, -0.03, -4.18, -0.03, 0.03, 4.18, 0.03, -0.03, -4.17, -0.02, 0.04, 4.07, 0.1, -0.07, -4.16, -0.02, 0.02, 4.18, 0.03, -0.03, -4.18, -0.03, 0.03, 4.18, 0.03, -0.03, -4.18, -0.03, 0.03, 4.18, 0.03, -0.03, -4.21, -0.04, 0.03, 3.96, 0.08], "structure": {"cell_A": [[5.656, 0.0, 0.0], [0.0, 8.022, 0.0], [0.0, 0.0, 50.4]], "symbols": "P In Al P P In Al P P In Al P P In Al P P In Al P P In Al P P In Al P P In Al P P In Al P F Mn F F Mn F F Mn F F Mn F F Mn F F Mn F F Mn F F Mn F F Mn F F Mn F F Mn F F Mn F F Mn F F Mn F F Mn F F Mn F F Mn F F Mn F F Mn F F Mn F F Mn F F Mn F F Mn F F Mn F", "substrate_atoms": 36, "positions_from_the_learned_potential_A": [[4.18, 5.84, 6.57], [5.26, 7.99, 7.25], [5.23, 3.91, 7.29], [3.98, 2.04, 6.73], [1.39, 3.85, 8.77], [2.83, 5.94, 8.74], [2.82, 1.95, 8.79], [1.42, 0.02, 8.96], [4.22, 1.86, 10.74], [5.63, 3.96, 10.89], [5.64, 7.96, 10.88], [4.2, 6.05, 10.91], [1.41, 7.88, 12.77], [2.83, 1.95, 12.86], [2.83, 5.96, 12.86], [1.41, 4.05, 12.95], [4.24, 5.88, 14.77], [5.66, 7.98, 14.86], [-0.0, 3.97, 14.86], [4.24, 2.05, 14.95], [1.41, 3.89, 16.78], [2.83, 5.98, 16.87], [2.83, 1.97, 16.87], [1.41, 0.06, 16.96], [4.13, 1.86, 18.89], [5.63, 3.89, 18.87], [5.65, 0.04, 18.85], [4.32, 6.07, 18.88], [1.49, 7.94, 20.71], [2.89, 2.05, 21.23], [2.78, 5.94, 20.67], [1.39, 4.07, 20.97], [3.8, 5.72, 22.69], [5.24, 7.77, 22.34], [5.5, 4.2, 22.77], [4.66, 2.06, 23.13], [3.16, 4.95, 43.83], [4.84, 4.14, 42.86], [4.64, 6.0, 41.89], [3.7, 3.32, 41.35], [0.13, 6.81, 40.38], [0.33, 4.95, 39.4], [3.16, 4.95, 38.87], [4.84, 4.14, 37.89], [4.64, 6.0, 36.92], [3.7, 3.32, 36.38], [0.13, 6.81, 35.41], [0.33, 4.95, 34.44], [3.16, 4.95, 33.9], [4.84, 4.14, 32.93], [4.64, 6.0, 31.95], [3.7, 3.32, 31.42], [0.13, 6.81, 30.44], [0.33, 4.95, 29.47], [3.16, 4.95, 28.93], [4.84, 4.14, 27.96], [4.64, 6.0, 26.99], [3.7, 3.32, 26.45], [2.01, 4.14, 25.48], [0.33, 4.95, 24.5], [5.04, 2.28, 43.83], [1.07, 1.46, 42.86], [0.87, 3.32, 41.89], [5.58, 0.65, 41.35], [2.01, 4.14, 40.38], [2.22, 2.28, 39.4], [5.04, 2.28, 38.87], [1.07, 1.46, 37.89], [0.87, 3.32, 36.92], [5.58, 0.65, 36.38], [2.01, 4.14, 35.41], [2.22, 2.28, 34.44], [5.04, 2.28, 33.9], [1.07, 1.46, 32.93], [0.87, 3.32, 31.95], [5.58, 0.65, 31.42], [2.01, 4.14, 30.44], [2.22, 2.28, 29.47], [5.04, 2.28, 28.93], [1.07, 1.46, 27.96], [0.87, 3.32, 26.99], [5.58, 0.65, 26.45], [3.9, 1.46, 25.48], [2.22, 2.28, 24.5], [1.27, 7.62, 43.83], [2.96, 6.81, 42.86], [2.75, 0.65, 41.89], [1.81, 6.0, 41.35], [3.9, 1.46, 40.38], [4.1, 7.62, 39.4], [1.27, 7.62, 38.87], [2.96, 6.81, 37.89], [2.75, 0.65, 36.92], [1.81, 6.0, 36.38], [3.9, 1.46, 35.41], [4.1, 7.62, 34.44], [1.27, 7.62, 33.9], [2.96, 6.81, 32.93], [2.75, 0.65, 31.95], [1.81, 6.0, 31.42], [3.9, 1.46, 30.44], [4.1, 7.62, 29.47], [1.27, 7.62, 28.93], [2.96, 6.81, 27.96], [2.75, 0.65, 26.99], [1.81, 6.0, 26.45], [0.13, 6.81, 25.48], [4.1, 7.62, 24.5]], "relaxed_positions_A": [[4.18, 5.84, 6.57], [5.26, 7.99, 7.25], [5.23, 3.91, 7.29], [3.98, 2.04, 6.73], [1.39, 3.85, 8.77], [2.83, 5.94, 8.74], [2.82, 1.95, 8.79], [1.42, 0.02, 8.96], [4.22, 1.86, 10.74], [5.63, 3.96, 10.89], [5.64, 7.96, 10.88], [4.2, 6.05, 10.91], [1.41, 7.88, 12.77], [2.83, 1.95, 12.86], [2.83, 5.96, 12.86], [1.41, 4.05, 12.95], [4.24, 5.88, 14.77], [5.66, 7.98, 14.86], [0.0, 3.97, 14.86], [4.24, 2.05, 14.95], [1.41, 3.89, 16.78], [2.83, 5.98, 16.87], [2.83, 1.97, 16.87], [1.41, 0.06, 16.96], [4.18, 1.86, 18.84], [5.64, 3.92, 18.85], [5.66, -0.01, 18.84], [4.29, 6.06, 18.93], [1.47, 7.87, 20.73], [2.85, 1.97, 21.05], [2.84, 5.94, 20.8], [1.43, 4.05, 20.92], [3.91, 5.76, 22.88], [5.31, 7.78, 22.44], [5.55, 4.11, 22.7], [4.47, 2.04, 23.03], [3.15, 4.98, 43.92], [4.83, 4.17, 42.94], [4.63, 6.03, 41.97], [3.69, 3.36, 41.43], [0.12, 6.84, 40.46], [0.32, 4.98, 39.49], [3.15, 4.98, 38.95], [4.83, 4.17, 37.98], [4.63, 6.03, 37.0], [3.69, 3.36, 36.47], [0.12, 6.84, 35.49], [0.32, 4.98, 34.52], [3.15, 4.98, 33.98], [4.83, 4.17, 33.01], [4.63, 6.03, 32.04], [3.69, 3.36, 31.5], [0.12, 6.84, 30.53], [0.24, 4.93, 29.65], [3.04, 4.97, 28.9], [4.81, 4.12, 28.1], [4.71, 6.01, 27.2], [3.89, 3.43, 26.36], [2.13, 4.14, 25.57], [0.7, 4.66, 24.18], [5.04, 2.31, 43.92], [1.06, 1.5, 42.94], [0.86, 3.36, 41.97], [5.57, 0.68, 41.43], [2.01, 4.17, 40.46], [2.21, 2.31, 39.49], [5.04, 2.31, 38.95], [1.06, 1.5, 37.98], [0.86, 3.36, 37.0], [5.57, 0.68, 36.47], [2.01, 4.17, 35.49], [2.21, 2.31, 34.52], [5.04, 2.31, 33.98], [1.06, 1.5, 33.01], [0.86, 3.36, 32.04], [5.57, 0.68, 31.5], [2.01, 4.17, 30.53], [2.18, 2.29, 29.58], [5.03, 2.25, 28.98], [1.1, 1.55, 27.96], [0.98, 3.54, 27.2], [5.66, 0.75, 26.41], [3.76, 1.49, 25.38], [1.9, 2.25, 24.95], [1.27, 7.66, 43.92], [2.95, 6.84, 42.94], [2.74, 0.68, 41.97], [1.8, 6.03, 41.43], [3.89, 1.5, 40.46], [4.09, 7.66, 39.49], [1.27, 7.66, 38.95], [2.95, 6.84, 37.98], [2.74, 0.68, 37.0], [1.8, 6.03, 36.47], [3.89, 1.5, 35.49], [4.09, 7.66, 34.52], [1.27, 7.66, 33.98], [2.95, 6.84, 33.01], [2.74, 0.68, 32.04], [1.8, 6.03, 31.5], [3.89, 1.5, 30.53], [4.04, 7.61, 29.58], [1.19, 7.61, 28.9], [2.93, 6.89, 27.96], [2.88, 0.81, 27.21], [1.73, 6.1, 26.29], [-0.02, 6.87, 25.64], [3.85, 7.49, 25.16]], "largest_force_eV_per_A": 0.077}, "notes_on_the_results": {"warnings": ["The crystals have begun to react or mix, and the values include that. These atoms have lost at least half of their shortest bonds to their own crystal, and are bonded to the other: 1 F of MnF₂ (from Mn to Al)."]}, "run_times": ["structure search with the learned potential PET-MAD and D3 (108 atoms): 134 s on 16 vCPUs (AMD EPYC).", "r²SCAN+rVV10 potentials and edges of a bulk crystal in our DFT code, 2 runs (4 to 6 atoms): 5 to 6 s each on 16 vCPUs (AMD EPYC).", "HSE06 band edges of a bulk crystal in our DFT code, 2 runs (4 to 6 atoms): 7 to 20 s each on 16 vCPUs (AMD EPYC, Intel Xeon).", "r²SCAN+rVV10 relaxation of a slab in our DFT code, 3 runs (36 to 108 atoms): 52 to 851 s each on 16 vCPUs (AMD EPYC, Intel Xeon).", "r²SCAN+rVV10 single point of a slab in our DFT code, 3 runs (36 to 108 atoms): 41 to 175 s each on 16 vCPUs (AMD EPYC)."]}